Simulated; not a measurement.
{"series": "Grain boundaries in IrAl (CsCl type): the misorientation of the (310) twin, on other planes through [001]", "what_changes": "the plane's inclination to (310)", "about": "These values are gathered from the members' own records, and the series may have further members that aren't given here. A pair of members is compared in the methods that have both. The methods disagree on it if two put it in opposite orders, each by more than any stated margin, and it's otherwise too close to tell if one is within that margin. Signs are counted likewise. A percentage is null where the mean size is within the margin. Agreement between methods doesn't show that they're right.", "quantities": [{"quantity": "the boundary's energy, in J/m²", "methods_and_checks": ["DFT at 0 K in the DFT code, on the lowest form that a search with potentials found, but for any that was set aside. r²SCAN relaxed it, and PBEsol and RPBE are single points, scaled to their own bulk volumes. The boundary has the crystal's own composition. The parted faces keep the boundary's repeat, with no larger reconstruction, and may keep part of the boundary. A larger repeat or a further search may find a weaker cut. Our energies of conducting compounds' boundaries have no lab check, as we found no usable measurement."], "members": [{"member": "0.0°, Σ5 (310)[001] symmetric tilt boundary", "r²SCAN": 1.368, "PBEsol": 1.344, "RPBE": 1.172}, {"member": "18.4°, Σ5 (430)/(100)[001] asymmetric tilt boundary", "r²SCAN": 1.522, "PBEsol": 1.488, "RPBE": 1.296}, {"member": "45.0°, Σ5 (210)[001] symmetric tilt boundary", "r²SCAN": 1.475, "PBEsol": 1.431, "RPBE": 1.252}], "agreement": {"margin": 0.02, "all methods": {"on_each_member's_sign": {"agree": 3, "disagree": 0}, "on_each_pair's_order": {"agree": 3, "disagree": 0}}, "PBEsol against r²SCAN": {"on_each_member's_sign": {"agree": 3, "disagree": 0}, "on_each_pair's_order": {"agree": 3, "disagree": 0}, "mean_difference": -0.034, "mean_absolute_difference_as_percent_of_the_mean_size": 2.3, "mean_absolute_difference_in_changes_between_members_as_percent_of_their_mean_size": 13.0}, "RPBE against r²SCAN": {"on_each_member's_sign": {"agree": 3, "disagree": 0}, "on_each_pair's_order": {"agree": 3, "disagree": 0}, "mean_difference": -0.215, "mean_absolute_difference_as_percent_of_the_mean_size": 14.8, "mean_absolute_difference_in_changes_between_members_as_percent_of_their_mean_size": 19.5}}}, {"quantity": "the work of separation, in J/m²", "methods_and_checks": ["DFT at 0 K in the DFT code, on the lowest form that a search with potentials found, but for any that was set aside. r²SCAN relaxed it, and PBEsol and RPBE are single points, scaled to their own bulk volumes. The boundary has the crystal's own composition. The parted faces keep the boundary's repeat, with no larger reconstruction, and may keep part of the boundary. A larger repeat or a further search may find a weaker cut. Our energies of conducting compounds' boundaries have no lab check, as we found no usable measurement."], "members": [{"member": "0.0°, Σ5 (310)[001] symmetric tilt boundary", "r²SCAN": 3.67, "PBEsol": 3.85, "RPBE": 3.04}, {"member": "18.4°, Σ5 (430)/(100)[001] asymmetric tilt boundary", "r²SCAN": 3.44, "PBEsol": 3.67, "RPBE": 2.86}, {"member": "45.0°, Σ5 (210)[001] symmetric tilt boundary", "r²SCAN": 3.51, "PBEsol": 3.73, "RPBE": 2.88}], "agreement": {"margin": 0.04, "all methods": {"on_each_member's_sign": {"agree": 3, "disagree": 0}, "on_each_pair's_order": {"agree": 2, "disagree": 0, "too_close_to_tell": 1}}, "PBEsol against r²SCAN": {"on_each_member's_sign": {"agree": 3, "disagree": 0}, "on_each_pair's_order": {"agree": 3, "disagree": 0}, "mean_difference": 0.21, "mean_absolute_difference_as_percent_of_the_mean_size": 5.9, "mean_absolute_difference_in_changes_between_members_as_percent_of_their_mean_size": 21.7}, "RPBE against r²SCAN": {"on_each_member's_sign": {"agree": 3, "disagree": 0}, "on_each_pair's_order": {"agree": 2, "disagree": 0, "too_close_to_tell": 1}, "mean_difference": -0.613, "mean_absolute_difference_as_percent_of_the_mean_size": 17.3, "mean_absolute_difference_in_changes_between_members_as_percent_of_their_mean_size": 21.7}}}, {"quantity": "the excess volume, in Å³/Å²", "methods_and_checks": ["DFT at 0 K in the DFT code, on the lowest form that a search with potentials found, but for any that was set aside. r²SCAN relaxed it, and PBEsol and RPBE are single points, scaled to their own bulk volumes. The boundary has the crystal's own composition. The parted faces keep the boundary's repeat, with no larger reconstruction, and may keep part of the boundary. A larger repeat or a further search may find a weaker cut. Our energies of conducting compounds' boundaries have no lab check, as we found no usable measurement."], "members": [{"member": "0.0°, Σ5 (310)[001] symmetric tilt boundary", "r²SCAN": 0.5}, {"member": "18.4°, Σ5 (430)/(100)[001] asymmetric tilt boundary", "r²SCAN": 0.51}, {"member": "45.0°, Σ5 (210)[001] symmetric tilt boundary", "r²SCAN": 0.44}]}]}